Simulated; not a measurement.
{"material": "P-3m1 Mg₃Sb₂(10-11) on I-42d CdSnP₂(110)", "family": "junctions of semiconductors and insulators", "design": {"substrate": "CdSnP2", "film": "Mg3Sb2", "fit": 1}, "method": "One abrupt interface between two stoichiometric slabs in vacuum, at 0 K, with the film strained to the substrate. Indices are on the axes of each space group's standard setting. Each crystal was relaxed beforehand in r²SCAN+rVV10 in VASP. The learned potential PET-MAD ranked its faces and endings, and with D3 chose the arrangement, and but for magnetic metals and some other magnets set the film's thinning and inner displacements and each slab's far face, which DFT holds as they are. r²SCAN+rVV10 in our DFT code (PAW, 480 eV, dipole correction) relaxed up to 6 Å on each side of the interface, and the same atoms of each slab alone, for up to three pairs of endings. The values are those of the pair with the highest work of separation less the cost of its two cuts, which is the potential's less what the bare slabs gain in DFT. Band edges are those of the unstrained bulk crystals in HSE06, plus any spin–orbit shift from r²SCAN in VASP, lined up by the atoms' potentials in each slab's middle, and followed to the interface along any field there.", "check_against_measurements": {"summary": "The valence offsets were compared with published measurements on 103 pairs, whatever face was measured, and the conduction offsets on 40, many of them derived from measured gaps. They were 0.91 and 0.93 eV off (root mean square). Half of the valence offsets were within 0.38 eV, but 19 missed by over 1 eV, and the worst by 3.9 eV. Sorted afterwards, those with a face that is said to be made neutral by a partly filled plane, or with a warning of a field, did no better than predicting no change, and those with a gap of over 6 eV were about 1.2 eV off. The work and the dipole are unchecked. About a fifth of the library was added after this comparison: most of its magnets, ordered alloys and semimetals, every crystal of over 24 atoms, and those with Pr, Nd or a noble gas.", "properties": {"valence offset": {"bar": "missed, with a mean error in a change of 0.92 eV, against a bar of 0.35 and 1.76 for predicting no change", "least_change_taken_as_resolved": "0.95 eV"}, "conduction offset": {"bar": "missed, with a mean error in a change of 0.70 eV, against a bar of 0.35 and 1.42 for predicting no change", "least_change_taken_as_resolved": "0.95 eV"}}}, "known_limit": "Our DFT code often warns that a k-mesh, which is shifted off Γ, lacks the crystal's symmetry. For 107 bulk crystals with that warning, the HSE06 gaps were within 0.1 eV of VASP's. Its effect on the slabs is untested.", "warnings": ["Nothing tests how far the two crystals would react in time, or whether this interface could be grown. Other faces, endings or oxygen contents can give very different values."], "caution": "Some of these results are doubtful; see the notes after them.", "substrate": {"formula": "CdSnP2", "space_group": "I-42d", "lattice_lengths_A": [5.911, 5.911, 11.564], "face": "(110)", "cells_in_the_ending": 1, "outer_planes_before_relaxing": "CdSnP₂, CdSnP₂ at 2.1 Å", "on_the_relaxed_bare_face": "each element's outermost atom lies at a depth of 0.0 Å for P, 0.8 Å for Cd and 0.8 Å for Sn", "hse06_gap_eV": 1.2, "r2scan_rvv10_gap_without_spin_orbit_coupling_eV": 0.82, "spin_orbit_coupling_included": true, "bare_ionisation_energy_eV": 5.59, "bare_electron_affinity_eV": 4.39}, "film": {"formula": "Mg3Sb2", "space_group": "P-3m1", "lattice_lengths_A": [4.559, 4.559, 7.203], "face": "(10-11)", "cells_in_the_ending": 1, "outer_planes_before_relaxing": "Mg, Sb at 0.7 Å, Mg at 1.0 Å, Sb at 1.4 Å", "on_the_relaxed_bare_face": "each element's outermost atom lies at a depth of 0.0 Å for Mg and 0.4 Å for Sb", "note": "The lattice lengths are the unstrained crystal's, and the bare levels the strained film's.", "hse06_gap_eV": 0.52, "r2scan_rvv10_gap_without_spin_orbit_coupling_eV": 0.54, "spin_orbit_coupling_included": true, "bare_ionisation_energy_eV": 3.59, "bare_electron_affinity_eV": 3.08}, "fit": "4 cells of Mg₃Sb₂(10-11) on 3 of CdSnP₂(110), with [11-2-3] along [1-10], in 145.0 Å² and 272 atoms; the film is strained by +0.1% and −3.3% in the plane and +2.5% along its normal", "values": {"valence_offset_eV": 0.61, "conduction_offset_eV": -0.07, "work_of_separation_J_per_m2": 0.7, "shortest_distance_across_A": 2.45, "interface_dipole_eV": -1.39, "alignment": "between types I and II, as the two conduction edges are nearly level"}, "standard_errors": {}, "definitions": {"valence_offset_eV": "The film's valence edge less the substrate's.", "conduction_offset_eV": "The film's conduction edge less the substrate's.", "work_of_separation_J_per_m2": "The energy to part the interface into two relaxed slabs, with the film still strained.", "shortest_distance_across_A": "The shortest distance between an atom of the substrate and one of the film.", "interface_dipole_eV": "How far joining raises the film's levels against the substrate's, from where a common vacuum level puts them."}, "search": ["the learned potential PET-MAD, with D3's dispersion, relaxed 32 placings, and has a work of separation of 0.78 J/m² for this one", "CdSnP₂ ends, before relaxing and in one cell of its face, in CdSnP₂, CdSnP₂ at 2.1 Å", "Mg₃Sb₂ ends, before relaxing and in one cell of its face, in Mg, Sb at 0.7 Å, Mg at 1.0 Å, Sb at 1.4 Å"], "other_endings": [], "bonding": "shortest distance across 2.45 Å (Mg–P, the film's atom first); contacts within 1.17 times their covalent radii and 0.7 Å of both atoms' shortest: Mg–P 4.1 per nm² at 2.45–2.68 Å, Mg–Sn 1.4 per nm² at 2.92–3.24 Å, Sb–Sn 1.4 per nm² at 2.96–2.98 Å, Mg–Cd 0.7 per nm² at 3.18 Å, Sb–Cd 0.7 per nm² at 3.30 Å", "structure": {"cell_A": [[4.898, 6.775, 0.0], [-16.506, 6.775, 0.0], [0.0, 0.0, 60.48]], "symbols": "P Cd Sn P P Cd Sn P P Cd Sn P P Cd Sn P P Cd Sn P P Cd Sn P P Cd Sn P P Cd Sn P P Cd Sn P P Cd Sn P P Cd Sn P P Cd Sn P P Cd Sn P P Cd Sn P P Cd Sn P P Cd Sn P P Cd Sn P P Cd Sn P P Cd Sn P P Cd Sn P P Cd Sn P P Cd Sn P P Cd Sn P P Cd Sn P P Cd Sn P P Cd Sn P P Cd Sn P P Cd Sn P P Cd Sn P P Cd Sn P P Cd Sn P P Cd Sn P P Cd Sn P Mg Sb Mg Sb Mg Mg Sb Mg Sb Mg Mg Sb Mg Sb Mg Mg Sb Mg Sb Mg Mg Sb Mg Sb Mg Mg Sb Mg Sb Mg Mg Sb Mg Sb Mg Mg Sb Mg Sb Mg Mg Sb Mg Sb Mg Mg Sb Mg Sb Mg Mg Sb Mg Sb Mg Mg Sb Mg Sb Mg Mg Sb Mg Sb Mg Mg Sb Mg Sb Mg Mg Sb Mg Sb Mg Mg Sb Mg Sb Mg Mg Sb Mg Sb Mg Mg Sb Mg Sb Mg Mg Sb Mg Sb Mg Mg Sb Mg Sb Mg Mg Sb Mg Sb Mg Mg Sb Mg Sb Mg Mg Sb Mg Sb Mg Mg Sb Mg Sb Mg Mg Sb Mg Sb Mg Mg Sb Mg Sb Mg Mg Sb Mg Sb Mg Mg Sb Mg Sb Mg", "substrate_atoms": 132, "positions_from_the_learned_potential_A": [[-11.88, 6.08, 6.91], [-7.21, 10.46, 7.68], [-9.78, 6.94, 7.7], [-9.51, 9.37, 7.18], [-10.42, 12.72, 9.33], [-5.75, 6.76, 9.22], [-10.53, 10.2, 9.33], [-5.75, 9.33, 9.42], [-9.33, 9.36, 11.41], [-9.38, 6.79, 11.48], [-6.94, 10.16, 11.47], [-11.81, 5.91, 11.44], [-5.77, 9.29, 13.5], [-10.49, 10.16, 13.53], [-5.8, 6.78, 13.53], [-10.42, 12.73, 13.57], [-11.75, 5.95, 15.59], [-6.92, 10.16, 15.62], [-9.37, 6.78, 15.62], [-9.34, 9.29, 15.66], [-10.46, 12.68, 17.68], [-12.94, 6.78, 17.71], [-10.49, 10.16, 17.71], [-5.73, 9.34, 17.75], [-9.3, 9.34, 19.77], [-9.37, 6.78, 19.8], [-6.92, 10.16, 19.8], [-11.79, 5.9, 19.84], [-5.77, 9.29, 21.86], [-10.49, 10.16, 21.89], [-5.8, 6.78, 21.89], [-10.42, 12.73, 21.93], [-11.73, 5.93, 23.94], [-6.91, 10.13, 24.0], [-9.38, 6.79, 23.96], [-9.34, 9.31, 24.03], [-10.43, 12.68, 26.06], [-12.93, 6.78, 26.03], [-10.59, 10.13, 26.07], [-5.74, 9.21, 26.12], [-9.61, 9.33, 28.25], [-9.92, 6.85, 27.81], [-7.18, 9.89, 28.08], [-12.15, 5.61, 28.28], [2.39, 6.08, 6.91], [2.16, 3.69, 7.68], [4.49, 6.94, 7.7], [-0.14, 2.6, 7.18], [-1.05, 5.94, 9.33], [-12.88, 6.76, 9.22], [-1.15, 3.43, 9.33], [-12.88, 9.33, 9.42], [0.04, 2.58, 11.41], [-0.01, 0.01, 11.48], [2.43, 3.39, 11.47], [2.46, 5.91, 11.44], [-12.9, 9.29, 13.5], [-1.12, 3.39, 13.53], [-12.94, 6.78, 13.53], [-1.05, 5.95, 13.57], [2.52, 5.95, 15.59], [2.45, 3.39, 15.62], [0.0, 0.0, 15.62], [0.03, 2.51, 15.66], [-1.08, 5.9, 17.68], [1.33, 6.78, 17.71], [-1.12, 3.39, 17.71], [-12.87, 9.34, 17.75], [0.07, 2.57, 19.77], [0.0, 0.0, 19.8], [2.45, 3.39, 19.8], [2.48, 5.9, 19.84], [-12.9, 9.29, 21.86], [-1.12, 3.39, 21.89], [-12.94, 6.78, 21.89], [-1.05, 5.95, 21.93], [2.55, 5.94, 23.93], [-14.01, 10.15, 24.01], [-16.49, 6.78, 23.99], [0.08, 2.53, 23.97], [-1.02, 6.0, 26.0], [1.41, 6.81, 26.05], [-1.02, 3.5, 26.01], [-12.95, 9.33, 26.18], [0.1, 2.83, 28.12], [-0.23, 0.31, 27.87], [-13.87, 10.19, 28.44], [2.45, 5.92, 28.12], [-4.75, 6.08, 6.91], [-4.97, 3.69, 7.68], [-2.65, 6.94, 7.7], [-2.37, 9.37, 7.18], [-8.19, 5.94, 9.33], [1.39, 6.76, 9.22], [-8.29, 3.43, 9.33], [-3.51, 2.55, 9.42], [-2.2, 9.36, 11.41], [-2.25, 6.79, 11.48], [-4.71, 3.39, 11.47], [-4.67, 5.91, 11.44], [-3.53, 2.51, 13.5], [-8.25, 3.39, 13.53], [1.33, 6.78, 13.53], [-8.18, 5.95, 13.57], [-4.61, 5.95, 15.59], [-4.69, 3.39, 15.62], [-2.24, 6.78, 15.62], [-2.2, 9.29, 15.66], [-8.22, 5.9, 17.68], [-5.8, 6.78, 17.71], [-8.25, 3.39, 17.71], [-3.49, 2.57, 17.75], [-2.16, 9.34, 19.77], [-2.24, 6.78, 19.8], [-4.69, 3.39, 19.8], [-4.65, 5.9, 19.84], [-3.53, 2.51, 21.86], [-8.25, 3.39, 21.89], [1.33, 6.78, 21.89], [-8.18, 5.95, 21.93], [-4.62, 5.94, 23.95], [-4.67, 3.37, 23.99], [-2.25, 6.81, 23.97], [-2.22, 9.33, 24.02], [-8.29, 5.92, 26.08], [-5.82, 6.66, 26.09], [-3.39, 10.17, 26.1], [-3.36, 2.6, 26.07], [-2.0, 9.38, 28.03], [-2.44, 6.88, 27.91], [-4.53, 3.53, 28.07], [-4.74, 5.98, 28.27], [-1.68, 2.83, 53.57], [-0.2, 0.55, 53.13], [2.01, 6.25, 52.43], [-13.12, 10.34, 52.54], [0.76, 3.03, 51.64], [-0.21, 0.3, 50.29], [2.04, 6.47, 49.51], [-13.09, 10.42, 49.45], [0.69, 2.65, 48.86], [-1.94, 2.08, 48.11], [1.97, 6.14, 46.73], [-13.05, 10.65, 45.98], [0.72, 2.81, 45.64], [-2.03, 1.74, 45.31], [4.36, 6.25, 44.56], [-13.13, 10.3, 43.18], [0.74, 2.96, 42.43], [-2.0, 1.89, 42.09], [-12.22, 12.68, 41.76], [1.64, 5.34, 41.01], [0.66, 2.61, 39.63], [-1.98, 2.05, 38.88], [4.3, 6.06, 38.55], [1.56, 4.99, 38.21], [-13.45, 9.51, 37.46], [-2.06, 1.7, 36.08], [4.32, 6.19, 35.39], [1.51, 5.14, 34.92], [-1.2, 4.01, 34.67], [0.33, 1.75, 33.79], [-12.36, 12.35, 32.63], [1.44, 4.97, 31.96], [-0.66, 3.45, 30.51], [0.38, 0.86, 31.07], [2.5, 7.05, 30.29], [-14.06, 7.91, 53.57], [-12.58, 5.63, 53.13], [-10.37, 11.33, 52.43], [-8.99, 8.64, 52.54], [-11.62, 8.11, 51.64], [-12.59, 5.38, 50.29], [-10.34, 11.55, 49.51], [-8.97, 8.73, 49.45], [-11.69, 7.73, 48.86], [-14.32, 7.17, 48.11], [-10.41, 11.22, 46.73], [-8.92, 8.96, 45.98], [-11.66, 7.89, 45.64], [-14.4, 6.82, 45.31], [-8.02, 11.33, 44.56], [-9.0, 8.61, 43.18], [-11.64, 8.04, 42.43], [-14.38, 6.97, 42.09], [-8.1, 10.99, 41.76], [-10.74, 10.42, 41.01], [-11.72, 7.7, 39.63], [-14.36, 7.13, 38.88], [-8.07, 11.14, 38.55], [-10.82, 10.07, 38.21], [-9.33, 7.81, 37.46], [-14.44, 6.78, 36.08], [-8.02, 11.27, 35.43], [-10.76, 10.33, 34.67], [-13.58, 9.2, 34.72], [-11.98, 7.0, 34.29], [-7.99, 11.1, 32.59], [-10.56, 10.45, 31.69], [-13.47, 9.36, 31.27], [-12.02, 6.92, 31.61], [-9.23, 12.54, 30.11], [-9.94, 6.22, 53.57], [-8.46, 3.94, 53.13], [-6.24, 9.64, 52.43], [-4.87, 6.95, 52.54], [-7.49, 6.42, 51.64], [-8.46, 3.69, 50.29], [-6.21, 9.86, 49.51], [-4.84, 7.04, 49.45], [-7.56, 6.04, 48.86], [-10.2, 5.47, 48.11], [-6.28, 9.52, 46.73], [-4.79, 7.26, 45.98], [-7.54, 6.19, 45.64], [-10.28, 5.13, 45.31], [-3.89, 9.64, 44.56], [-4.87, 6.92, 43.18], [-7.51, 6.35, 42.43], [-10.25, 5.28, 42.09], [-3.97, 9.29, 41.76], [-6.61, 8.73, 41.01], [-7.59, 6.0, 39.63], [-10.23, 5.43, 38.88], [-3.95, 9.45, 38.55], [-6.69, 8.38, 38.21], [-5.2, 6.12, 37.46], [-10.31, 5.09, 36.08], [-3.94, 9.64, 35.2], [-6.56, 8.44, 35.31], [-9.27, 7.58, 34.72], [-7.88, 5.27, 33.86], [-4.14, 9.42, 32.33], [-6.65, 9.06, 30.92], [-9.29, 7.85, 31.76], [-7.96, 5.21, 31.08], [-10.62, 4.96, 30.3], [-5.81, 4.53, 53.57], [-4.33, 2.25, 53.13], [-2.11, 7.94, 52.43], [-0.74, 5.26, 52.54], [-3.36, 4.72, 51.64], [-4.34, 1.99, 50.29], [-2.09, 8.17, 49.51], [-0.71, 5.34, 49.45], [-3.43, 4.35, 48.86], [-6.07, 3.78, 48.11], [-2.16, 7.83, 46.73], [-0.67, 5.57, 45.98], [-3.41, 4.5, 45.64], [-6.15, 3.43, 45.31], [0.24, 7.95, 44.56], [-0.75, 5.22, 43.18], [-3.39, 4.65, 42.43], [-6.13, 3.58, 42.09], [0.15, 7.6, 41.76], [-2.48, 7.03, 41.01], [-3.46, 4.31, 39.63], [-6.1, 3.74, 38.88], [0.18, 7.75, 38.55], [-2.56, 6.69, 38.21], [-1.07, 4.42, 37.46], [-6.18, 3.39, 36.08], [0.19, 7.95, 35.15], [-2.52, 6.87, 34.5], [-5.26, 5.8, 34.67], [-3.79, 3.56, 33.67], [0.04, 7.36, 32.33], [-2.63, 7.12, 31.6], [-5.33, 6.48, 30.67], [-3.63, 2.84, 30.77], [-6.62, 2.8, 30.52]], "relaxed_positions_A": [[-11.88, 6.08, 6.91], [-7.21, 10.46, 7.68], [-9.78, 6.94, 7.7], [-9.51, 9.37, 7.18], [-10.42, 12.72, 9.33], [-5.75, 6.76, 9.22], [-10.53, 10.2, 9.33], [-5.75, 9.33, 9.42], [-9.33, 9.36, 11.41], [-9.38, 6.79, 11.48], [-6.94, 10.16, 11.47], [-11.81, 5.91, 11.44], [-5.77, 9.29, 13.5], [-10.49, 10.16, 13.53], [-5.8, 6.78, 13.53], [-10.42, 12.73, 13.57], [-11.75, 5.95, 15.59], [-6.92, 10.16, 15.62], [-9.37, 6.78, 15.62], [-9.34, 9.29, 15.66], [-10.46, 12.68, 17.68], [-12.94, 6.78, 17.71], [-10.49, 10.16, 17.71], [-5.73, 9.34, 17.75], [-9.3, 9.34, 19.77], [-9.37, 6.78, 19.8], [-6.92, 10.16, 19.8], [-11.79, 5.9, 19.84], [-5.77, 9.29, 21.86], [-10.49, 10.16, 21.89], [-5.8, 6.78, 21.89], [-10.42, 12.73, 21.93], [-11.74, 5.92, 23.94], [-6.92, 10.13, 24.01], [-9.38, 6.79, 23.97], [-9.35, 9.3, 24.04], [-10.45, 12.66, 26.07], [-12.94, 6.77, 26.02], [-10.59, 10.11, 26.09], [-5.74, 9.22, 26.14], [-9.61, 9.34, 28.3], [-9.92, 6.87, 27.8], [-7.18, 9.91, 28.1], [-12.16, 5.64, 28.26], [2.39, 6.08, 6.91], [2.16, 3.69, 7.68], [4.49, 6.94, 7.7], [-0.14, 2.6, 7.18], [-1.05, 5.94, 9.33], [-12.88, 6.76, 9.22], [-1.15, 3.43, 9.33], [-12.88, 9.33, 9.42], [0.04, 2.58, 11.41], [-0.01, 0.01, 11.48], [2.43, 3.39, 11.47], [2.46, 5.91, 11.44], [-12.9, 9.29, 13.5], [-1.12, 3.39, 13.53], [-12.94, 6.78, 13.53], [-1.05, 5.95, 13.57], [2.52, 5.95, 15.59], [2.45, 3.39, 15.62], [0.0, 0.0, 15.62], [0.03, 2.51, 15.66], [-1.08, 5.9, 17.68], [1.33, 6.78, 17.71], [-1.12, 3.39, 17.71], [-12.87, 9.34, 17.75], [0.07, 2.57, 19.77], [0.0, 0.0, 19.8], [2.45, 3.39, 19.8], [2.48, 5.9, 19.84], [-12.9, 9.29, 21.86], [-1.12, 3.39, 21.89], [-12.94, 6.78, 21.89], [-1.05, 5.95, 21.93], [2.54, 5.94, 23.93], [-14.03, 10.16, 24.0], [-16.49, 6.78, 23.99], [0.07, 2.52, 23.97], [-1.0, 5.98, 25.98], [1.43, 6.79, 26.06], [-1.03, 3.48, 26.01], [-12.96, 9.32, 26.16], [0.08, 2.77, 28.13], [-0.27, 0.24, 27.89], [-13.89, 10.12, 28.42], [2.4, 5.86, 28.18], [-4.75, 6.08, 6.91], [-4.97, 3.69, 7.68], [-2.65, 6.94, 7.7], [-2.37, 9.37, 7.18], [-8.19, 5.94, 9.33], [1.39, 6.76, 9.22], [-8.29, 3.43, 9.33], [-3.51, 2.55, 9.42], [-2.2, 9.36, 11.41], [-2.25, 6.79, 11.48], [-4.71, 3.39, 11.47], [-4.67, 5.91, 11.44], [-3.53, 2.51, 13.5], [-8.25, 3.39, 13.53], [1.33, 6.78, 13.53], [-8.18, 5.95, 13.57], [-4.61, 5.95, 15.59], [-4.69, 3.39, 15.62], [-2.24, 6.78, 15.62], [-2.2, 9.29, 15.66], [-8.22, 5.9, 17.68], [-5.8, 6.78, 17.71], [-8.25, 3.39, 17.71], [-3.49, 2.57, 17.75], [-2.16, 9.34, 19.77], [-2.24, 6.78, 19.8], [-4.69, 3.39, 19.8], [-4.65, 5.9, 19.84], [-3.53, 2.51, 21.86], [-8.25, 3.39, 21.89], [1.33, 6.78, 21.89], [-8.18, 5.95, 21.93], [-4.62, 5.94, 23.95], [-4.69, 3.37, 23.99], [-2.25, 6.81, 23.97], [-2.23, 9.33, 24.03], [-8.29, 5.92, 26.09], [-5.81, 6.67, 26.09], [-3.4, 10.17, 26.12], [-3.37, 2.58, 26.06], [-2.01, 9.32, 28.04], [-2.45, 6.83, 27.87], [-4.55, 3.51, 28.06], [-4.74, 5.96, 28.28], [-1.66, 2.85, 53.61], [-0.18, 0.57, 53.17], [2.04, 6.27, 52.46], [-13.1, 10.36, 52.58], [0.78, 3.05, 51.68], [-0.19, 0.32, 50.33], [2.06, 6.49, 49.55], [-13.07, 10.44, 49.48], [0.72, 2.67, 48.89], [-1.92, 2.1, 48.14], [1.99, 6.15, 46.76], [-13.02, 10.67, 46.01], [0.74, 2.82, 45.68], [-2.0, 1.76, 45.34], [4.39, 6.27, 44.59], [-13.1, 10.32, 43.21], [0.76, 2.98, 42.46], [-1.98, 1.91, 42.13], [-12.2, 12.7, 41.8], [1.67, 5.36, 41.05], [0.68, 2.63, 39.67], [-1.95, 2.07, 38.92], [4.33, 6.08, 38.58], [1.59, 5.01, 38.25], [-13.43, 9.52, 37.5], [-2.03, 1.72, 36.12], [4.34, 6.21, 35.42], [1.53, 5.19, 35.07], [-1.15, 4.03, 34.65], [0.36, 1.73, 33.81], [-12.43, 12.31, 32.7], [1.37, 4.92, 31.96], [-0.71, 3.43, 30.48], [0.35, 0.8, 31.09], [2.5, 7.06, 30.31], [-14.04, 7.93, 53.61], [-12.56, 5.65, 53.17], [-10.34, 11.35, 52.46], [-8.97, 8.66, 52.58], [-11.59, 8.13, 51.68], [-12.57, 5.4, 50.33], [-10.32, 11.57, 49.55], [-8.94, 8.75, 49.48], [-11.66, 7.75, 48.89], [-14.3, 7.18, 48.14], [-10.38, 11.24, 46.76], [-8.9, 8.97, 46.01], [-11.64, 7.9, 45.68], [-14.38, 6.84, 45.34], [-7.99, 11.35, 44.59], [-8.98, 8.63, 43.21], [-11.62, 8.06, 42.46], [-14.36, 6.99, 42.13], [-8.08, 11.01, 41.8], [-10.71, 10.44, 41.05], [-11.69, 7.71, 39.67], [-14.33, 7.15, 38.92], [-8.05, 11.16, 38.58], [-10.79, 10.09, 38.25], [-9.3, 7.83, 37.5], [-14.41, 6.8, 36.12], [-7.99, 11.3, 35.43], [-10.76, 10.32, 34.74], [-13.59, 9.24, 34.76], [-11.96, 7.04, 34.3], [-8.02, 11.11, 32.61], [-10.6, 10.46, 31.73], [-13.4, 9.38, 31.2], [-12.04, 6.93, 31.62], [-9.24, 12.53, 30.06], [-9.91, 6.24, 53.61], [-8.43, 3.96, 53.17], [-6.22, 9.65, 52.46], [-4.84, 6.97, 52.58], [-7.47, 6.44, 51.68], [-8.44, 3.7, 50.33], [-6.19, 9.88, 49.55], [-4.82, 7.05, 49.48], [-7.54, 6.06, 48.89], [-10.17, 5.49, 48.14], [-6.26, 9.54, 46.76], [-4.77, 7.28, 46.01], [-7.51, 6.21, 45.68], [-10.26, 5.14, 45.34], [-3.87, 9.66, 44.59], [-4.85, 6.93, 43.21], [-7.49, 6.37, 42.46], [-10.23, 5.3, 42.13], [-3.95, 9.31, 41.8], [-6.59, 8.74, 41.05], [-7.57, 6.02, 39.67], [-10.21, 5.45, 38.92], [-3.92, 9.46, 38.58], [-6.67, 8.4, 38.25], [-5.18, 6.14, 37.5], [-10.29, 5.11, 36.12], [-3.91, 9.68, 35.2], [-6.54, 8.47, 35.36], [-9.26, 7.6, 34.76], [-7.87, 5.31, 33.87], [-4.15, 9.47, 32.34], [-6.65, 9.09, 30.91], [-9.28, 7.83, 31.79], [-7.94, 5.22, 31.07], [-10.6, 5.0, 30.29], [-5.79, 4.55, 53.61], [-4.31, 2.26, 53.17], [-2.09, 7.96, 52.46], [-0.72, 5.27, 52.58], [-3.34, 4.74, 51.68], [-4.31, 2.01, 50.33], [-2.06, 8.18, 49.55], [-0.69, 5.36, 49.48], [-3.41, 4.36, 48.89], [-6.05, 3.8, 48.14], [-2.13, 7.85, 46.76], [-0.64, 5.59, 46.01], [-3.39, 4.52, 45.68], [-6.13, 3.45, 45.34], [0.26, 7.96, 44.59], [-0.72, 5.24, 43.21], [-3.36, 4.67, 42.46], [-6.1, 3.6, 42.13], [0.18, 7.62, 41.8], [-2.46, 7.05, 41.05], [-3.44, 4.33, 39.67], [-6.08, 3.76, 38.92], [0.2, 7.77, 38.58], [-2.54, 6.7, 38.25], [-1.05, 4.44, 37.5], [-6.16, 3.41, 36.12], [0.24, 8.0, 35.15], [-2.53, 6.94, 34.59], [-5.26, 5.81, 34.71], [-3.76, 3.63, 33.68], [0.02, 7.36, 32.36], [-2.66, 7.14, 31.66], [-5.32, 6.5, 30.66], [-3.64, 2.83, 30.79], [-6.64, 2.78, 30.51]], "largest_force_eV_per_A": 0.042}, "notes_on_the_results": {"warnings": ["The joined cell has next to no gap in r²SCAN, so the offsets depend on how the states there are filled.", "The joined cell has rearranged, moving an atom of Mg in Mg₃Sb₂ by 1.4 Å, and another search could end elsewhere."]}, "run_times": ["structure search with the learned potential PET-MAD and D3 (272 atoms): 620 s on 16 vCPUs (AMD EPYC).", "r²SCAN+rVV10 potentials and edges of a bulk crystal in our DFT code, 2 runs (5 to 8 atoms): 9 to 12 s each on 16 vCPUs (AMD EPYC).", "HSE06 band edges of a bulk crystal in our DFT code, 2 runs (5 to 8 atoms): 8 to 9 s each on 16 vCPUs (AMD EPYC).", "r²SCAN+rVV10 relaxation of a slab in our DFT code, 3 runs (132 to 272 atoms): 136 to 3,065 s each on 16 vCPUs (AMD EPYC, Intel Xeon).", "r²SCAN+rVV10 single point of a slab in our DFT code (272 atoms): 454 s on 60 vCPUs (Intel Xeon).", "r²SCAN+rVV10 single point of a slab in our DFT code, 2 runs (132 to 140 atoms): 115 to 386 s each on 16 vCPUs (AMD EPYC, Intel Xeon)."]}